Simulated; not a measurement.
{"series": "Local modes of N_O–Sr_Hf(+2) across hosts", "what_changes": "the host", "about": "These values are gathered from the members' own records, and the series may have further members that aren't given here. A pair of members is compared in the methods that have both. The methods disagree on it if two put it in opposite orders, each by more than any stated margin, and it's otherwise too close to tell if one is within that margin. Signs are counted likewise. A percentage is null where the mean size is within the margin. Agreement between methods doesn't show that they're right.", "quantities": [{"quantity": "the harmonic wavenumber of the highest local vibrational mode of the defect's light atoms and their neighbours, in cm⁻¹", "methods_and_checks": ["Plane-wave PAW DFT in VASP, by finite displacements, in cells of 64 to 224 sites. Each method relaxes the defect itself, on one fixed lattice. A mode counts as local only outside the host's phonon bands, so a defect with none may still vibrate faster than one whose mode lies in a gap between them. Another method's value is for the mode that is highest in r²SCAN, though it may not be that method's own highest. It's r²SCAN's value times their ratio, which may be from a smaller cell or fewer k-points. A small v is a vacancy. For modes of heavier atoms, r²SCAN passed a check against 45 measured lines in semiconductors, with none in an oxide. It found no mode for one. Its harmonic values of the rest were 2.0% off on average and 9% at worst, and its changes between defects in one host were 8% off, with the right sign in 269 of the 270 that were over 3%. HSE06 was about 2% off, and PBEsol and RPBE 3 to 4% too low."], "members": [{"member": "Hf₀.₅Zr₀.₅O₂ in hafnia's polar orthorhombic form, with Hf and Zr in alternate (001) planes", "note": "In r²SCAN it lies 46% above the host's phonon bands. The light atom with the largest share is N (59%), which is nearest to O at 1.34 Å and O at 1.36 Å.", "r²SCAN": 1141.0, "HSE06": 1221.0, "PBEsol": 1125.0, "RPBE": 1096.0}, {"member": "monoclinic HfO₂", "note": "In r²SCAN it lies 36% above the host's phonon bands. The light atom with the largest share is N (61%), which is nearest to O at 1.34 Å and O at 1.40 Å.", "r²SCAN": 1118.0, "HSE06": 1180.0, "PBEsol": 1103.0, "RPBE": 1094.0}, {"member": "polar orthorhombic HfO₂", "note": "In r²SCAN it lies 42% above the host's phonon bands. The light atom with the largest share is N (57%), which is nearest to O at 1.35 Å and O at 1.37 Å.", "r²SCAN": 1120.0, "HSE06": 1203.0, "PBEsol": 1108.0, "RPBE": 1084.0}], "agreement": {"margin": 10.0, "all methods": {"on_each_member's_sign": {"agree": 3, "disagree": 0}, "on_each_pair's_order": {"agree": 1, "disagree": 0, "too_close_to_tell": 2}}, "HSE06 against r²SCAN": {"on_each_member's_sign": {"agree": 3, "disagree": 0}, "on_each_pair's_order": {"agree": 2, "disagree": 0, "too_close_to_tell": 1}, "mean_difference": 75.0, "mean_absolute_difference_as_percent_of_the_mean_size": 6.7, "mean_absolute_difference_in_changes_between_members_as_percent_of_their_mean_size": 91.3}, "PBEsol against r²SCAN": {"on_each_member's_sign": {"agree": 3, "disagree": 0}, "on_each_pair's_order": {"agree": 2, "disagree": 0, "too_close_to_tell": 1}, "mean_difference": -14.3, "mean_absolute_difference_as_percent_of_the_mean_size": 1.3, "mean_absolute_difference_in_changes_between_members_as_percent_of_their_mean_size": 17.4}, "RPBE against r²SCAN": {"on_each_member's_sign": {"agree": 3, "disagree": 0}, "on_each_pair's_order": {"agree": 1, "disagree": 0, "too_close_to_tell": 2}, "mean_difference": -35.0, "mean_absolute_difference_as_percent_of_the_mean_size": 3.1, "mean_absolute_difference_in_changes_between_members_as_percent_of_their_mean_size": 91.3}}}]}